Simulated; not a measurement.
{"material": "P4₂/nmc ZrO₂(101) on Pmn2₁ Cu₃AsS₄(010)", "family": "junctions of semiconductors and insulators", "design": {"substrate": "Cu3AsS4", "film": "ZrO2 P4_2/nmc", "fit": 1}, "method": "One abrupt interface between two stoichiometric slabs in vacuum, at 0 K, with the film strained to the substrate. Indices are on the axes of each space group's standard setting. Each crystal was relaxed beforehand in r²SCAN+rVV10 in VASP. The learned potential PET-MAD ranked its faces and endings, and with D3 chose the arrangement, and but for magnetic metals and some other magnets set the film's thinning and inner displacements and each slab's far face, which DFT holds as they are. r²SCAN+rVV10 in our DFT code (PAW, 480 eV, dipole correction) relaxed up to 6 Å on each side of the interface, and the same atoms of each slab alone, for up to three pairs of endings. The values are those of the pair with the highest work of separation less the cost of its two cuts, which is the potential's less what the bare slabs gain in DFT. Band edges are those of the unstrained bulk crystals in HSE06, plus any spin–orbit shift from r²SCAN in VASP, lined up by the atoms' potentials in each slab's middle, and followed to the interface along any field there.", "check_against_measurements": {"summary": "The valence offsets were compared with published measurements on 103 pairs, whatever face was measured, and the conduction offsets on 40, many of them derived from measured gaps. They were 0.91 and 0.93 eV off (root mean square). Half of the valence offsets were within 0.38 eV, but 19 missed by over 1 eV, and the worst by 3.9 eV. Sorted afterwards, those with a face that is said to be made neutral by a partly filled plane, or with a warning of a field, did no better than predicting no change, and those with a gap of over 6 eV were about 1.2 eV off. The work and the dipole are unchecked. About a fifth of the library was added after this comparison: most of its magnets, ordered alloys and semimetals, every crystal of over 24 atoms, and those with Pr, Nd or a noble gas.", "properties": {"valence offset": {"bar": "missed, with a mean error in a change of 0.92 eV, against a bar of 0.35 and 1.76 for predicting no change", "least_change_taken_as_resolved": "0.95 eV"}, "conduction offset": {"bar": "missed, with a mean error in a change of 0.70 eV, against a bar of 0.35 and 1.42 for predicting no change", "least_change_taken_as_resolved": "0.95 eV"}}}, "warnings": ["Nothing tests how far the two crystals would react in time, or whether this interface could be grown. Other faces, endings or oxygen contents can give very different values."], "substrate": {"formula": "Cu3AsS4", "space_group": "Pmn2_1", "lattice_lengths_A": [7.335, 6.383, 6.107], "face": "(010)", "cells_in_the_ending": 1, "outer_planes_before_relaxing": "Cu₂S₂, CuAsS₂ at 1.1 Å", "on_the_relaxed_bare_face": "each element's outermost atom lies at a depth of 0.0 Å for S, 0.7 Å for Cu and 1.1 Å for As", "hse06_gap_eV": 0.97, "r2scan_rvv10_gap_without_spin_orbit_coupling_eV": 0.2, "spin_orbit_coupling_included": true, "bare_ionisation_energy_eV": 5.6, "bare_electron_affinity_eV": 4.63}, "film": {"formula": "ZrO2", "space_group": "P4_2/nmc", "lattice_lengths_A": [3.596, 3.596, 5.201], "face": "(101)", "cells_in_the_ending": 1, "outer_planes_before_relaxing": "O₂, Zr₂ at 0.9 Å, O₂ at 1.6 Å, O₂ at 3.1 Å", "on_the_relaxed_bare_face": "each element's outermost atom lies at a depth of 0.0 Å for O and 0.9 Å for Zr", "note": "The lattice lengths are the unstrained crystal's, and the bare levels the strained film's.", "hse06_gap_eV": 5.69, "r2scan_rvv10_gap_without_spin_orbit_coupling_eV": 4.58, "spin_orbit_coupling_included": true, "bare_ionisation_energy_eV": 8.33, "bare_electron_affinity_eV": 2.64}, "fit": "2 cells of ZrO₂(101) on 1 of Cu₃AsS₄(010), with [10-1] along [001], in 44.8 Å² and 148 atoms; the film is strained by +2.0% and −3.4% in the plane and +1.4% along its normal", "values": {"valence_offset_eV": -3.07, "conduction_offset_eV": 1.65, "work_of_separation_J_per_m2": 0.78, "shortest_distance_across_A": 2.01, "interface_dipole_eV": -0.34, "alignment": "straddling (type I), with the lower conduction edge in Cu₃AsS₄ and the higher valence edge in Cu₃AsS₄"}, "standard_errors": {}, "definitions": {"valence_offset_eV": "The film's valence edge less the substrate's.", "conduction_offset_eV": "The film's conduction edge less the substrate's.", "work_of_separation_J_per_m2": "The energy to part the interface into two relaxed slabs, with the film still strained.", "shortest_distance_across_A": "The shortest distance between an atom of the substrate and one of the film.", "interface_dipole_eV": "How far joining raises the film's levels against the substrate's, from where a common vacuum level puts them."}, "search": ["the learned potential PET-MAD, with D3's dispersion, relaxed 32 placings, and has a work of separation of 0.84 J/m² for this one", "Cu₃AsS₄ ends, before relaxing and in one cell of its face, in Cu₂S₂, CuAsS₂ at 1.1 Å", "ZrO₂ ends, before relaxing and in one cell of its face, in O₂, Zr₂ at 0.9 Å, O₂ at 1.6 Å, O₂ at 3.1 Å"], "other_endings": [], "bonding": "shortest distance across 2.01 Å (O–Cu, the film's atom first); contacts within 1.17 times their covalent radii and 0.7 Å of both atoms' shortest: O–Cu 4.5 per nm² at 2.01–2.05 Å, Zr–S 4.5 per nm² at 2.97–2.99 Å", "structure": {"cell_A": [[6.107, 0.0, 0.0], [0.0, 7.335, 0.0], [0.0, 0.0, 60.48]], "symbols": "S S Cu Cu S As Cu S S Cu As S Cu Cu S S S S Cu Cu S As Cu S S Cu As S Cu Cu S S S S Cu Cu S As Cu S S Cu As S Cu Cu S S S S Cu Cu S As Cu S S Cu As S Cu Cu S S O O Zr Zr O O O O Zr Zr O O O O Zr Zr O O O O Zr Zr O O O O Zr Zr O O O O Zr Zr O O O O Zr Zr O O O O Zr Zr O O O O Zr Zr O O O O Zr Zr O O O O Zr Zr O O O O Zr Zr O O O O Zr Zr O O O O Zr Zr O O", "substrate_atoms": 64, "positions_from_the_learned_potential_A": [[0.67, 1.86, 7.73], [0.67, 5.47, 7.73], [2.73, 1.77, 8.44], [2.73, 5.55, 8.45], [3.82, 3.66, 8.7], [6.08, 3.66, 8.81], [0.08, 7.33, 8.94], [3.88, 7.33, 9.04], [0.75, 3.67, 10.93], [3.03, 3.67, 10.88], [3.04, 7.33, 11.12], [0.8, 7.33, 11.11], [6.06, 1.87, 12.05], [6.06, 5.47, 12.05], [3.81, 1.86, 12.12], [3.8, 5.47, 12.12], [0.75, 1.84, 14.18], [0.75, 5.5, 14.18], [3.01, 1.82, 14.24], [3.01, 5.51, 14.24], [3.87, 3.67, 15.22], [0.0, 3.67, 15.25], [6.1, 0.0, 15.32], [3.83, 0.0, 15.33], [0.78, 3.67, 17.34], [3.05, 3.67, 17.35], [3.06, 0.0, 17.42], [0.82, 0.0, 17.45], [6.06, 1.85, 18.43], [6.06, 5.49, 18.43], [3.81, 1.83, 18.49], [3.81, 5.51, 18.49], [0.75, 1.84, 20.56], [0.75, 5.5, 20.56], [3.01, 1.82, 20.62], [3.01, 5.51, 20.62], [3.87, 3.67, 21.61], [0.0, 3.67, 21.63], [6.1, 0.0, 21.71], [3.83, 0.0, 21.71], [0.78, 3.67, 23.72], [3.05, 3.67, 23.73], [3.06, 0.0, 23.8], [0.82, 0.0, 23.83], [6.06, 1.85, 24.81], [6.06, 5.49, 24.81], [3.81, 1.83, 24.87], [3.81, 5.51, 24.87], [0.75, 1.85, 26.95], [0.75, 5.49, 26.94], [3.01, 1.81, 27.0], [3.01, 5.53, 27.0], [3.86, 3.67, 27.93], [6.1, 3.67, 28.03], [0.0, 0.0, 28.07], [3.84, 7.33, 28.08], [0.76, 3.66, 30.11], [3.03, 3.65, 30.04], [3.07, 7.33, 30.17], [0.82, 0.0, 30.19], [6.05, 1.81, 31.23], [6.06, 5.49, 31.19], [3.81, 1.83, 31.19], [3.8, 5.47, 31.18], [0.92, 7.31, 52.75], [4.23, 5.5, 52.53], [2.13, 5.51, 51.81], [5.21, 7.33, 51.88], [2.9, 0.0, 51.18], [0.23, 5.49, 50.98], [5.06, 7.33, 49.8], [2.37, 5.5, 49.55], [0.17, 5.5, 48.92], [3.2, 7.33, 48.91], [1.0, 7.33, 48.31], [4.43, 5.49, 48.03], [3.1, 7.33, 46.82], [0.46, 5.5, 46.54], [4.36, 5.5, 45.96], [1.25, 7.33, 45.9], [5.16, 7.33, 45.33], [2.51, 5.5, 45.03], [1.13, 7.33, 43.82], [4.59, 5.5, 43.54], [2.38, 5.5, 42.96], [5.38, 7.33, 42.9], [3.18, 7.33, 42.33], [0.53, 5.5, 42.04], [5.26, 7.33, 40.83], [2.62, 5.5, 40.54], [0.41, 5.5, 39.96], [3.41, 7.33, 39.9], [1.21, 7.33, 39.33], [4.66, 5.5, 39.04], [3.34, 0.02, 37.83], [0.66, 5.48, 37.53], [4.56, 5.44, 36.97], [1.49, 7.3, 36.9], [5.39, 7.28, 36.32], [2.72, 5.62, 36.03], [1.35, 0.15, 34.83], [4.87, 5.42, 34.7], [2.62, 5.45, 33.96], [5.59, 7.17, 34.08], [3.5, 7.29, 33.52], [0.73, 5.58, 33.06], [0.92, 3.65, 52.75], [4.23, 1.83, 52.53], [2.13, 1.84, 51.81], [5.21, 3.66, 51.88], [2.9, 3.67, 51.18], [0.23, 1.82, 50.98], [5.06, 3.66, 49.8], [2.37, 1.83, 49.55], [0.17, 1.83, 48.92], [3.2, 3.67, 48.91], [1.0, 3.66, 48.31], [4.43, 1.83, 48.03], [3.1, 3.66, 46.82], [0.46, 1.83, 46.54], [4.36, 1.83, 45.96], [1.25, 3.66, 45.9], [5.16, 3.66, 45.33], [2.51, 1.83, 45.03], [1.13, 3.66, 43.82], [4.59, 1.83, 43.54], [2.38, 1.83, 42.96], [5.38, 3.66, 42.9], [3.18, 3.66, 42.33], [0.53, 1.83, 42.04], [5.26, 3.66, 40.83], [2.62, 1.83, 40.54], [0.41, 1.83, 39.96], [3.41, 3.66, 39.9], [1.21, 3.66, 39.33], [4.66, 1.83, 39.04], [3.34, 3.71, 37.82], [0.67, 1.81, 37.55], [4.58, 1.77, 36.97], [1.48, 3.63, 36.95], [5.4, 3.6, 36.31], [2.75, 1.87, 36.05], [1.44, 3.75, 34.9], [4.9, 1.76, 34.62], [2.64, 1.83, 33.96], [5.67, 3.55, 34.08], [3.57, 3.66, 33.44], [0.83, 2.16, 32.98]], "relaxed_positions_A": [[0.67, 1.86, 7.73], [0.67, 5.47, 7.73], [2.73, 1.77, 8.44], [2.73, 5.55, 8.45], [3.82, 3.66, 8.7], [6.08, 3.66, 8.81], [0.08, 7.33, 8.94], [3.88, 7.33, 9.04], [0.75, 3.67, 10.93], [3.03, 3.67, 10.88], [3.04, 7.33, 11.12], [0.8, 7.33, 11.11], [6.06, 1.87, 12.05], [6.06, 5.47, 12.05], [3.81, 1.86, 12.12], [3.8, 5.47, 12.12], [0.75, 1.84, 14.18], [0.75, 5.5, 14.18], [3.01, 1.82, 14.24], [3.01, 5.51, 14.24], [3.87, 3.67, 15.22], [0.0, 3.67, 15.25], [6.1, 0.0, 15.32], [3.83, 0.0, 15.33], [0.78, 3.67, 17.34], [3.05, 3.67, 17.35], [3.06, 0.0, 17.42], [0.82, 0.0, 17.45], [6.06, 1.85, 18.43], [6.06, 5.49, 18.43], [3.81, 1.83, 18.49], [3.81, 5.51, 18.49], [0.75, 1.84, 20.56], [0.75, 5.5, 20.56], [3.01, 1.82, 20.62], [3.01, 5.51, 20.62], [3.87, 3.67, 21.61], [0.0, 3.67, 21.63], [6.1, 0.0, 21.71], [3.83, 0.0, 21.71], [0.78, 3.67, 23.72], [3.05, 3.67, 23.73], [3.06, 0.0, 23.8], [0.82, 0.0, 23.83], [6.06, 1.85, 24.81], [6.06, 5.49, 24.81], [3.81, 1.83, 24.87], [3.81, 5.51, 24.87], [0.75, 1.84, 26.95], [0.75, 5.51, 26.94], [3.01, 1.81, 27.0], [3.01, 5.53, 27.0], [3.87, 3.67, 27.95], [6.11, 3.68, 28.02], [-0.0, 0.01, 28.08], [3.84, 7.33, 28.1], [0.77, 3.66, 30.11], [3.03, 3.65, 30.05], [3.07, 7.32, 30.19], [0.83, 0.01, 30.2], [6.03, 1.79, 31.24], [6.04, 5.5, 31.18], [3.79, 1.84, 31.22], [3.79, 5.45, 31.21], [0.92, 7.31, 52.76], [4.23, 5.5, 52.54], [2.14, 5.51, 51.81], [5.21, 7.32, 51.89], [2.91, -0.0, 51.19], [0.24, 5.49, 50.99], [5.06, 7.32, 49.8], [2.38, 5.5, 49.56], [0.18, 5.5, 48.93], [3.21, 7.33, 48.91], [1.0, 7.33, 48.31], [4.43, 5.49, 48.04], [3.11, 7.33, 46.83], [0.46, 5.5, 46.54], [4.36, 5.49, 45.97], [1.25, 7.33, 45.9], [5.16, 7.33, 45.34], [2.51, 5.5, 45.04], [1.13, 7.33, 43.83], [4.6, 5.5, 43.55], [2.39, 5.49, 42.97], [5.39, 7.33, 42.9], [3.19, 7.33, 42.34], [0.53, 5.5, 42.04], [5.27, 7.33, 40.83], [2.62, 5.5, 40.55], [0.41, 5.49, 39.97], [3.41, 7.33, 39.91], [1.21, 7.33, 39.34], [4.67, 5.5, 39.04], [3.34, 0.02, 37.84], [0.67, 5.48, 37.55], [4.57, 5.44, 36.97], [1.5, 7.31, 36.9], [5.4, 7.28, 36.33], [2.72, 5.6, 36.04], [1.35, 0.13, 34.84], [4.89, 5.43, 34.71], [2.62, 5.45, 33.96], [5.6, 7.18, 34.07], [3.51, 7.29, 33.55], [0.74, 5.56, 33.06], [0.92, 3.64, 52.76], [4.23, 1.83, 52.54], [2.14, 1.84, 51.81], [5.21, 3.66, 51.89], [2.91, 3.67, 51.19], [0.24, 1.82, 50.99], [5.06, 3.66, 49.8], [2.38, 1.83, 49.56], [0.18, 1.83, 48.93], [3.21, 3.66, 48.91], [1.0, 3.66, 48.31], [4.43, 1.82, 48.04], [3.11, 3.66, 46.83], [0.46, 1.83, 46.54], [4.36, 1.83, 45.97], [1.25, 3.66, 45.9], [5.16, 3.66, 45.34], [2.51, 1.83, 45.04], [1.13, 3.66, 43.83], [4.6, 1.83, 43.55], [2.39, 1.83, 42.97], [5.39, 3.66, 42.9], [3.19, 3.66, 42.34], [0.53, 1.83, 42.04], [5.27, 3.66, 40.83], [2.62, 1.83, 40.55], [0.41, 1.83, 39.97], [3.41, 3.66, 39.91], [1.21, 3.66, 39.34], [4.67, 1.83, 39.04], [3.34, 3.7, 37.83], [0.68, 1.81, 37.56], [4.58, 1.77, 36.97], [1.48, 3.63, 36.95], [5.4, 3.61, 36.33], [2.75, 1.86, 36.05], [1.44, 3.74, 34.91], [4.92, 1.76, 34.64], [2.64, 1.82, 33.96], [5.68, 3.56, 34.06], [3.58, 3.65, 33.48], [0.83, 2.14, 32.99]], "largest_force_eV_per_A": 0.031}, "run_times": ["structure search with the learned potential PET-MAD and D3 (148 atoms): 331 s on 16 vCPUs (AMD EPYC).", "r²SCAN+rVV10 potentials and edges of a bulk crystal in our DFT code, 2 runs (6 to 16 atoms): 4 to 9 s each on 16 vCPUs (AMD EPYC).", "HSE06 band edges of a bulk crystal in our DFT code, 2 runs (6 to 16 atoms): 6 to 26 s each on 16 vCPUs (AMD EPYC, Intel Xeon).", "r²SCAN+rVV10 relaxation of a slab in our DFT code, 3 runs (64 to 148 atoms): 85 to 528 s each on 16 vCPUs (AMD EPYC, Intel Xeon).", "r²SCAN+rVV10 single point of a slab in our DFT code, 3 runs (64 to 148 atoms): 85 to 1,087 s each on 16 vCPUs (Intel Xeon)."]}